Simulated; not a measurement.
{"formula": "MnAlCr4S8", "space_group": "F-43m", "property": "orbital make-up of the electronic states", "method": {"name": "r²SCAN, with Löwdin's projections of the states", "program": "our DFT code", "known_error": "In our tests on 61 crystals, our DFT code and VASP agreed within 0.05 eV on a centre and 1 point on a share nine times in ten, but another choice of orbitals often changes a share by 10 to 60% of itself, and typically moves a centre by 0.1 eV, or by 0.3 for an early metal's d and 0.7 for a metal's p."}, "notes": ["Our DFT code projects the states on free atoms' orbitals, made orthogonal by Löwdin's method, and our own script averages over energy, so counts and shares are approximate.", "A shell's centre is the mean energy of the middle 80% of its filled states, over all its element's atoms, and its marks are the means around their 10% and 90% points. Its count includes its share of the bonds, so a formally empty shell has one too.", "Energies are from the Fermi level, and states are counted down to −12 eV, or −17 for Al 3p, Cr 3d and S 3p. A shell may have gaps between its marks, so its centre is a mean and needn't be a level. Weight in a distant band can pull a mark far out, and the centre too.", "Densities of states are of both spins, and are converged to about 5%, except beside narrow peaks and in dips. Those at the Fermi level are averaged over about 0.1 eV, so beside a steep edge they take in its tail.", "The rest of the states lies in shells that aren't named, such as most elements' outer s, or in no orbital, as between the atoms. Most metals' empty p shells aren't projected on, so their neighbours' counts and shares take in part of that weight.", "The remaining notes are on the crystal's structure and ground state.", "Without a U, r²SCAN can turn an insulating sulfide or selenide with moments into a metal, as r²SCAN did GaV₄S₈ in our tests, though most such metals had no gap in HSE06 either.", "r²SCAN can give a metal moments that are too large, or that the real one lacks, and can choose the wrong order."], "values": {"filled_shells": {"Mn 3d": {"electrons_per_atom": 5.4, "centre_eV": -3.71, "lower_mark_eV": -5.6, "upper_mark_eV": -2.0}, "Al 3p": {"electrons_per_atom": 1.6, "centre_eV": null, "lower_mark_eV": null, "upper_mark_eV": -3.3}, "Cr 3d": {"electrons_per_atom": 4.7, "centre_eV": -3.44, "lower_mark_eV": -6.6, "upper_mark_eV": -2.0}, "S 3p": {"electrons_per_atom": 4.8, "centre_eV": -4.64, "lower_mark_eV": -6.7, "upper_mark_eV": -2.5}}, "states_at_the_fermi_level_per_eV_per_atom": 0.35, "mean_states_per_eV_per_atom_in_ranges_from_the_fermi_level": {"−1.5 to 0 eV": 0.048, "−0.3 to 0 eV": 0.23, "0 to 0.3 eV": 0.48, "0 to 1.5 eV": 0.6}, "shares_at_the_fermi_level_percent": {"Cr 3d": 52, "S 3p": 20, "Mn 3d": 11, "Al 3p": 4, "the rest": 13}, "states_at_the_fermi_level_per_eV_per_atom_of_its_element": {"Mn 3d": 0.52, "Al 3p": 0.18, "Cr 3d": 0.64, "S 3p": 0.12}}, "structure": {"cell": {"a": 10.049}, "sites": [["Mn", "4a", 0, 0, 0], ["Al", "4c", 0.25, 0.25, 0.25], ["Cr", "16e", 0.6279, 0.6279, 0.6279], ["S", "16e", 0.3822, 0.3822, 0.3822], ["S", "16e", 0.8648, 0.8648, 0.8648]], "relaxed_in": "r²SCAN", "starting_structure": "a guess, made by putting other elements into another crystal's structure, and relaxing or resizing it with learned potentials"}, "ground_state": {"method": "r²SCAN", "program": "our DFT code", "energy_above_hull_meV_per_atom": 18, "magnetic_order": "ferrimagnetic"}, "notes_on_the_results": {"notes": ["Part of Al 3p lies far down, among the s bands, which pull its lower mark down to −14.7 eV, and can pull its centre too, which comes out at −8.47 eV, so neither is given as a value.", "Within 1.5 eV of the Fermi level the density of states, per eV and atom and averaged over about 0.1 eV, is highest (1.02) at +0.80 eV. It stays above half of that from +0.38 to +1.03 eV. Unaveraged, it is under 0.002, as in a gap or a very light band, from about −1.48 to −0.38 eV.", "The remaining notes are on the crystal's structure and ground state.", "The ground state's Fermi level lies about 0.4 eV above a gap of about 1.1 eV, with 1 electron between them for every 14 atoms."]}, "run_times": {"this_property": ["Our DFT code, r²SCAN single point with density of states (14 atoms, 6×6×6 k-mesh, 12×12×12 k-mesh for the density of states, spin-polarised): 80 s on 16 vCPUs (Intel Xeon)."]}}